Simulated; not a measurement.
{"property": "segregation of a dopant, solute or vacancy to a planar fault", "host": "Cu", "host_structure": "fcc", "fault": "intrinsic stacking fault on (1 1 1)", "guest": "interstitial N", "series": ["Interstitials at the intrinsic stacking fault on (1 1 1) in fcc Cu"], "definition": "A segregation energy is that of the cell with the guest at a site, less that with it at the reference, 10.3 Å from the fault's middle. A negative one means that the fault binds the guest.", "method": "r²SCAN, with plane waves and PAW, in a fixed periodic cell of 132 sites, in which the faults lie 23 Å apart and the guest 8.8 Å from its images. The learned potential PET-MAD, which knows no charge, relaxed 13 starts, in the empty spheres near the fault and far from it. r²SCAN relaxed every atom from 4 starts, among them the potential's lowest forms, keeping each start's symmetry. The plane waves faded out smoothly about a cutoff of 510 eV, with Gaussian smearing of 0.2 eV, and energies are taken to zero width. It was relaxed on 4×4×1 k-points, and its energy is on 7×7×2. The DFT code's search for lower electronic states ran on each final structure, on the coarser mesh, and included magnetic ones. PBEsol and RPBE repeated the main sites as single points on r²SCAN's structures, at 480 and 480 eV. The structures were scaled by 0.997 for PBEsol and 1.027 for RPBE, which brings the pure host to that functional's own volume. There is no spin–orbit coupling, and no vibration or temperature. Neighbours are listed out to 3.08 Å, or to 1.22 times the nearest one's distance if that is more.", "known_errors": "These segregation energies haven't been checked against measurements. Wider or longer cells, or denser k-meshes, moved the energies of ten substitutional solutes in nonmagnetic elemental metals by 0.005 eV (5%) on average, and at most by 0.02. Larger cells weren't tried in compounds. A search with three times the starts and no symmetry changed one of 13 cases drawn at random, none of them an interstitial, by over 0.01 eV. That was Ni in TiN, by 0.06, which can leave its site in several directions. A metal's expansion is an estimate, corrected by the finer mesh's stress and a guessed stiffness, and can differ by 0.05 Å from its relaxed structure's.", "segregation_energy_on_the_lowest_site_found_in_the_fault's_own_layers_eV": {"r2SCAN": -0.24, "PBEsol": -0.23, "RPBE": -0.189}, "agreement": "The methods agree on the sign. They span 0.051, or 23% of their mean size.", "sites": [{"height_ang": 0.0, "segregation_energy_eV": {"r2SCAN": -0.24, "PBEsol": -0.23, "RPBE": -0.189}, "r2SCAN": {"neighbours_ang": "6 Cu at 1.917", "bader_charge_e": -1.25, "segregation_on_the_coarser_mesh_eV": -0.176}}, {"height_ang": 2.05, "segregation_energy_eV": {"r2SCAN": -0.151}, "r2SCAN": {"neighbours_ang": "3 Cu at 1.909, 3 Cu at 1.917", "bader_charge_e": -1.26, "segregation_on_the_coarser_mesh_eV": -0.13}}, {"height_ang": -4.13, "segregation_energy_eV": {"r2SCAN": -0.018}, "r2SCAN": {"neighbours_ang": "6 Cu at 1.912", "bader_charge_e": -1.26, "segregation_on_the_coarser_mesh_eV": -0.022}}, {"height_ang": -10.33, "role": "the reference", "stands_at_eV": 0.0, "r2SCAN": {"neighbours_ang": "6 Cu at 1.912", "bader_charge_e": -1.26}}], "relaxation_volume_at_the_reference_from_the_cell's_pressure_r2SCAN_ang3": 9.9, "clean_fault_r2SCAN": {"energy_mJ_per_m2": 50.4, "expansion_along_the_normal_ang": 0.01, "volume_for_each_site_ang3": 11.43}, "perfect_crystal_r2SCAN": {"space_group": "Fm-3m (225)", "unstrained_cell_to_which_the_indices_refer": {"a_ang": 3.576, "b_ang": 3.576, "c_ang": 3.576, "alpha": 90.0, "beta": 90.0, "gamma": 90.0}, "bulk_modulus_at_fixed_shape_and_sites_GPa": 162}, "structures_r2SCAN": {"about": "The atoms are those nearest the guest, in Å from it, with z along the fault's normal.", "cell_ang": [[7.585, -4.379, 0.0], [0.0, 8.759, 0.0], [0.0, 0.0, 22.719]], "at_a_height_of_0.0_ang": ["N 0.000 0.000 0.000", "Cu 1.346 0.777 -1.122", "Cu -1.346 -0.777 1.122", "Cu 0.000 -1.554 -1.122", "Cu 1.346 -0.777 1.122", "Cu -1.346 0.777 -1.122", "Cu 0.000 1.554 1.122", "Cu 2.552 1.473 1.054", "Cu -2.552 -1.473 -1.054", "Cu 0.000 -2.947 1.054", "Cu 2.552 -1.473 -1.054", "Cu -2.552 1.473 1.054", "Cu 0.000 2.947 -1.054", "Cu 1.270 0.733 3.154", "Cu -1.270 -0.733 -3.154", "Cu 1.270 -0.733 -3.154", "Cu 0.000 -1.467 3.154", "Cu 0.000 1.467 -3.154", "Cu -1.270 0.733 3.154", "Cu 1.271 -3.665 -1.046", "Cu 2.539 -2.933 1.046", "Cu -2.539 2.933 -1.046", "Cu -1.271 3.665 1.046", "Cu 2.547 1.470 -3.134", "Cu -2.547 -1.470 3.134", "Cu 0.000 -2.941 -3.134", "Cu 2.547 -1.470 3.134", "Cu -2.547 1.470 -3.134", "Cu 0.000 2.941 3.134"], "at_the_reference": ["N 0.000 0.000 0.000", "Cu -1.346 -0.777 -1.114", "Cu 1.345 0.777 1.115", "Cu 0.000 1.554 -1.114", "Cu 1.346 -0.777 -1.114", "Cu 0.000 -1.553 1.115", "Cu -1.345 0.777 1.115", "Cu 2.552 1.473 -1.049", "Cu -2.552 -1.473 1.050", "Cu 0.000 -2.947 -1.049", "Cu 2.552 -1.473 1.050", "Cu -2.552 1.473 -1.049", "Cu 0.000 2.947 1.050", "Cu 0.000 0.000 -3.155", "Cu 0.000 0.000 3.156", "Cu -1.271 3.664 -1.044", "Cu 2.537 -2.933 -1.044", "Cu 1.271 -3.664 1.045", "Cu -2.537 2.933 1.045", "Cu 1.276 2.199 -3.132", "Cu 2.542 0.005 -3.132", "Cu -1.267 -2.205 -3.132", "Cu 1.267 -2.205 -3.132", "Cu -2.542 0.005 -3.132", "Cu -1.276 2.199 -3.132", "Cu 1.267 2.204 3.133", "Cu 2.542 -0.005 3.133", "Cu -1.276 -2.199 3.133", "Cu 1.276 -2.199 3.133", "Cu -2.542 -0.005 3.133"]}, "run_times": ["r²SCAN relaxation of the perfect crystal, in the DFT code (1 atoms): 12 s on 8 vCPUs (AMD EPYC).", "r²SCAN relaxation of a fault, with single points of it and of the perfect crystal, in the DFT code (11 atoms): 221 s on 16 vCPUs (AMD EPYC).", "a search of a guest's sites and forms on the learned potential PET-MAD (132 atoms): 57 s on 16 vCPUs (Intel Xeon).", "r²SCAN runs of the wide cell without a guest, in the DFT code, 2 runs (132 atoms): 47 to 160 s each on 16 vCPUs (AMD EPYC).", "r²SCAN relaxation and single point of a guest at one site, in the DFT code, 4 runs (133 atoms): 677 to 950 s each on 16 vCPUs (AMD EPYC).", "PBEsol search for the perfect crystal's volume, in the DFT code (1 atoms): 4 s on 8 vCPUs (AMD EPYC).", "PBEsol single points on r²SCAN's structures, in the DFT code, 2 runs (133 atoms): 229 to 373 s each on 16 vCPUs (AMD EPYC).", "RPBE search for the perfect crystal's volume, in the DFT code (1 atoms): 6 s on 8 vCPUs (AMD EPYC).", "RPBE single points on r²SCAN's structures, in the DFT code, 2 runs (133 atoms): 258 to 311 s each on 16 vCPUs (AMD EPYC)."]}